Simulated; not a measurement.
{"series": "Ordered monolayers: Si–H* + R–C≡CH → Si–CH=CHR*; Si(100)-(2×1), with one H on each dimer atom; 3.38 molecules per nm²", "what_changes": "the tail", "about": "These values are gathered from the members' own records, and the series may have further members that aren't given here. A pair of members is compared in the methods that have both. The methods disagree on it if two put it in opposite orders, each by more than any stated margin, and it's otherwise too close to tell if one is within that margin. Signs are counted likewise. A percentage is null where the mean size is within the margin. Agreement between methods doesn't show that they're right.", "quantities": [{"quantity": "the energy of the equation, per molecule, in eV", "methods_and_checks": ["Plane-wave PAW DFT in VASP 6.6.1, at 0 K with no vibrations. rev-vdW-DF2 relaxed the structures, and r²SCAN+rVV10, optB88-vdW and BEEF-vdW are single points on those. These calculations missed our marks against measured monolayers, as their changes of work function are off by 69 to 87%, mostly too negative, and their energies are unchecked. A second, harder search of 55 random layers found a packing over 0.1 eV lower for 3 of them, by up to 0.3 eV (16%). It moved their changes of work function, which depend strongly on the packing, by about 0.14 eV (12%) on average, and by up to 1.6 eV."], "members": [{"member": "R = butyl", "rev-vdW-DF2": -2.31, "r²SCAN+rVV10": -2.39, "optB88-vdW": -2.43, "BEEF-vdW": -2.09}, {"member": "R = phenyl", "rev-vdW-DF2": -2.43, "r²SCAN+rVV10": -2.54, "optB88-vdW": -2.54, "BEEF-vdW": -2.15}, {"member": "R = octyl", "rev-vdW-DF2": -2.62, "r²SCAN+rVV10": -2.7, "optB88-vdW": -2.87, "BEEF-vdW": -2.37}, {"member": "R = 1H,1H,2H,2H-perfluorodecyl", "rev-vdW-DF2": -2.7, "r²SCAN+rVV10": -2.95, "optB88-vdW": -3.21, "BEEF-vdW": -2.74}, {"member": "R = dodecyl", "rev-vdW-DF2": -2.96, "r²SCAN+rVV10": -3.06, "optB88-vdW": -3.37, "BEEF-vdW": -2.44}, {"member": "R = octadecyl", "rev-vdW-DF2": -3.48, "r²SCAN+rVV10": -3.59, "optB88-vdW": -4.11, "BEEF-vdW": -2.75}], "agreement": {"margin": 0.1, "all methods": {"on_each_member's_sign": {"agree": 6, "disagree": 0}, "on_each_pair's_order": {"agree": 10, "disagree": 1, "too_close_to_tell": 4}}, "r²SCAN+rVV10 against rev-vdW-DF2": {"on_each_member's_sign": {"agree": 6, "disagree": 0}, "on_each_pair's_order": {"agree": 14, "disagree": 0, "too_close_to_tell": 1}, "mean_difference": -0.122, "mean_absolute_difference_as_percent_of_the_mean_size": 4.4, "mean_absolute_difference_in_changes_between_members_as_percent_of_their_mean_size": 12.6}, "optB88-vdW against rev-vdW-DF2": {"on_each_member's_sign": {"agree": 6, "disagree": 0}, "on_each_pair's_order": {"agree": 14, "disagree": 0, "too_close_to_tell": 1}, "mean_difference": -0.338, "mean_absolute_difference_as_percent_of_the_mean_size": 12.3, "mean_absolute_difference_in_changes_between_members_as_percent_of_their_mean_size": 52.3}, "BEEF-vdW against rev-vdW-DF2": {"on_each_member's_sign": {"agree": 6, "disagree": 0}, "on_each_pair's_order": {"agree": 10, "disagree": 1, "too_close_to_tell": 4}, "mean_difference": 0.327, "mean_absolute_difference_as_percent_of_the_mean_size": 12.4, "mean_absolute_difference_in_changes_between_members_as_percent_of_their_mean_size": 63.6}}}, {"quantity": "the change of work function, in eV", "methods_and_checks": ["Plane-wave PAW DFT in VASP 6.6.1, at 0 K with no vibrations. rev-vdW-DF2 relaxed the structures, and r²SCAN+rVV10, optB88-vdW and BEEF-vdW are single points on those. These calculations missed our marks against measured monolayers, as their changes of work function are off by 69 to 87%, mostly too negative, and their energies are unchecked. A second, harder search of 55 random layers found a packing over 0.1 eV lower for 3 of them, by up to 0.3 eV (16%). It moved their changes of work function, which depend strongly on the packing, by about 0.14 eV (12%) on average, and by up to 1.6 eV."], "members": [{"member": "R = butyl", "rev-vdW-DF2": -0.89, "r²SCAN+rVV10": -0.91, "optB88-vdW": -0.88, "BEEF-vdW": -0.89}, {"member": "R = phenyl", "rev-vdW-DF2": -0.88, "r²SCAN+rVV10": -0.9, "optB88-vdW": -0.88, "BEEF-vdW": -0.88}, {"member": "R = octyl", "rev-vdW-DF2": -0.91, "r²SCAN+rVV10": -0.93, "optB88-vdW": -0.9, "BEEF-vdW": -0.91}, {"member": "R = 1H,1H,2H,2H-perfluorodecyl", "rev-vdW-DF2": 0.81, "r²SCAN+rVV10": 0.8, "optB88-vdW": 0.82, "BEEF-vdW": 0.83}, {"member": "R = dodecyl", "rev-vdW-DF2": -0.86, "r²SCAN+rVV10": -0.87, "optB88-vdW": -0.85, "BEEF-vdW": -0.86}, {"member": "R = octadecyl", "rev-vdW-DF2": -0.86, "r²SCAN+rVV10": -0.87, "optB88-vdW": -0.85, "BEEF-vdW": -0.87}], "agreement": {"margin": 0.3, "all methods": {"on_each_member's_sign": {"agree": 6, "disagree": 0}, "on_each_pair's_order": {"agree": 5, "disagree": 0, "too_close_to_tell": 10}}, "r²SCAN+rVV10 against rev-vdW-DF2": {"on_each_member's_sign": {"agree": 6, "disagree": 0}, "on_each_pair's_order": {"agree": 5, "disagree": 0, "too_close_to_tell": 10}, "mean_difference": -0.015, "mean_absolute_difference_as_percent_of_the_mean_size": 1.7, "mean_absolute_difference_in_changes_between_members_as_percent_of_their_mean_size": 1.0}, "optB88-vdW against rev-vdW-DF2": {"on_each_member's_sign": {"agree": 6, "disagree": 0}, "on_each_pair's_order": {"agree": 5, "disagree": 0, "too_close_to_tell": 10}, "mean_difference": 0.00833, "mean_absolute_difference_as_percent_of_the_mean_size": 1.0, "mean_absolute_difference_in_changes_between_members_as_percent_of_their_mean_size": 0.6}, "BEEF-vdW against rev-vdW-DF2": {"on_each_member's_sign": {"agree": 6, "disagree": 0}, "on_each_pair's_order": {"agree": 5, "disagree": 0, "too_close_to_tell": 10}, "mean_difference": 0.00167, "mean_absolute_difference_as_percent_of_the_mean_size": 0.6, "mean_absolute_difference_in_changes_between_members_as_percent_of_their_mean_size": 1.7}}}]}